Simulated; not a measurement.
{"formula": "Tl4H4Te2O10·10H2O", "space_group": "P-1", "property": "orbital make-up of the electronic states", "method": {"name": "r²SCAN+rVV10, with Löwdin's projections of the states", "program": "our DFT code", "known_error": "In our tests on 61 crystals, our DFT code and VASP agreed within 0.05 eV on a centre and 1 point on a share nine times in ten, but another choice of orbitals often changes a share by 10 to 60% of itself, and typically moves a centre by 0.1 eV, or by 0.3 for an early metal's d and 0.7 for a metal's p."}, "notes": ["Our DFT code projects the states on free atoms' orbitals, made orthogonal by Löwdin's method, and our own script averages over energy, so counts and shares are approximate.", "A shell's centre is the mean energy of the middle 80% of its filled states, over all its element's atoms, and its marks are the means around their 10% and 90% points. Its count includes its share of the bonds, so a formally empty shell has one too.", "What a shell has below the lowest energy that is counted, as in the 2s bands of N, O and F, is left out, so its count can be short.", "Energies are from the valence-band top, and states are counted down to −12 eV, or −17 for Tl 6s and Te 5s. A shell may have gaps between its marks, so its centre is a mean and needn't be a level. Weight in a distant band can pull a mark far out, and the centre too.", "The shares of the highest filled and the lowest empty state are means over any states that are degenerate with them. Those within 0.3 eV can differ, since a flatter band nearby can outweigh that state.", "The rest of the states lies in shells that aren't named, such as most elements' outer s, or in no orbital, as between the atoms.", "These states are calculated without spin–orbit coupling, which would split Te 5p and Tl 6p.", "The remaining notes are on the crystal's structure and ground state.", "The gap in r²SCAN+rVV10 is typically 20 to 30% too narrow, by our tests."], "structure": {"cell": {"a": 7.095, "b": 8.145, "c": 9.138, "alpha": 101.91, "beta": 98.32, "gamma": 94.17}, "sites": [["Tl", "2i", 0.0715, 0.3713, 0.2892], ["Tl", "2i", 0.4156, 0.9466, 0.7974], ["H", "2i", 0.0806, 0.1053, 0.9256], ["H", "2i", 0.1332, 0.2681, 0.5939], ["H", "2i", 0.1801, 0.0585, 0.0756], ["H", "2i", 0.186, 0.3634, 0.8307], ["H", "2i", 0.2426, 0.7971, 0.0634], ["H", "2i", 0.2931, 0.3304, 0.9797], ["H", "2i", 0.3076, 0.6299, 0.9717], ["H", "2i", 0.2934, 0.6599, 0.5205], ["H", "2i", 0.4092, 0.6419, 0.3134], ["H", "2i", 0.3666, 0.529, 0.6171], ["H", "2i", 0.4168, 0.1472, 0.4982], ["H", "2i", 0.4823, 0.4439, 0.8145], ["Te", "2i", 0.1374, 0.9285, 0.3898], ["O", "2i", 0.0356, 0.2852, 0.66], ["O", "2i", 0.0903, 0.9445, 0.604], ["O", "2i", 0.1297, 0.9238, 0.1856], ["O", "2i", 0.205, 0.1186, -0.0042], ["O", "2i", 0.2804, 0.154, 0.4568], ["O", "2i", 0.2506, 0.5655, 0.5645], ["O", "2i", 0.3184, 0.7529, 0.9844], ["O", "2i", 0.289, 0.4131, 0.9161], ["O", "2i", 0.3519, 0.8173, 0.4287], ["O", "2i", 0.4478, 0.5322, 0.2651]], "relaxed_in": "r²SCAN+rVV10", "starting_structure": "a guess, made by putting other elements into another crystal's structure, and relaxing or resizing it with learned potentials"}, "values": {"filled_shells": {"Tl 6s": {"electrons_per_atom": 1.9, "centre_eV": -2.29, "lower_mark_eV": -4.8, "upper_mark_eV": -0.2}, "Tl 6p": {"electrons_per_atom": 0.5, "centre_eV": -2.6, "lower_mark_eV": -5.2, "upper_mark_eV": -0.9}, "H 1s": {"electrons_per_atom": 0.4, "centre_eV": -6.6, "lower_mark_eV": -7.7, "upper_mark_eV": -3.7}, "Te 5s": {"electrons_per_atom": 0.7, "centre_eV": -9.85, "lower_mark_eV": -10.6, "upper_mark_eV": -7.4}, "Te 5p": {"electrons_per_atom": 1.3, "centre_eV": -5.52, "lower_mark_eV": -7.4, "upper_mark_eV": -3.2}, "O 2p": {"electrons_per_atom": 5.0, "centre_eV": -3.08, "lower_mark_eV": -7.1, "upper_mark_eV": -0.8}}, "shares_within_0.3_eV_of_the_valence_band_top_percent": {"O 2p": 59, "Tl 6s": 37, "Tl 6p": 2, "the rest": 2}, "shares_within_0.3_eV_of_the_conduction_band_bottom_percent": {"O 2p": 41, "Te 5s": 28, "Tl 6p": 14, "H 1s": 4, "Tl 6s": 1, "the rest": 12}, "shares_of_the_highest_filled_state_percent": {"O 2p": 57, "Tl 6s": 39, "Tl 6p": 2, "the rest": 2}, "shares_of_the_lowest_empty_state_percent": {"O 2p": 36, "Te 5s": 26, "Tl 6p": 17, "H 1s": 5, "Tl 6s": 1, "the rest": 14}}, "ground_state": {"method": "r²SCAN+rVV10", "program": "our DFT code", "energy_above_hull_meV_per_atom": 5, "magnetic_order": "none"}, "run_times": {"this_property": ["Our DFT code, r²SCAN+rVV10 single point with density of states (50 atoms, 48 k-points, 392-point k-mesh for the density of states): 3.4 min on 16 vCPUs (Intel Xeon)."]}}